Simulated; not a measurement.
{"material": "Pnma ScAlO₃(001) on F-43m SiC(110)", "family": "junctions of semiconductors and insulators", "design": {"substrate": "SiC", "film": "ScAlO3", "fit": 1}, "method": "One abrupt interface between two stoichiometric slabs in vacuum, at 0 K, with the film strained to the substrate. Indices are on the axes of each space group's standard setting. Each crystal was relaxed beforehand in r²SCAN+rVV10 in VASP. The learned potential PET-MAD ranked its faces and endings, and with D3 chose the arrangement, and but for magnetic metals and some other magnets set the film's thinning and inner displacements and each slab's far face, which DFT holds as they are. r²SCAN+rVV10 in our DFT code (PAW, 480 eV, dipole correction) relaxed up to 6 Å on each side of the interface, and the same atoms of each slab alone, for up to three pairs of endings. The values are those of the pair with the highest work of separation less the cost of its two cuts, which is the potential's less what the bare slabs gain in DFT. Band edges are those of the unstrained bulk crystals in HSE06, plus any spin–orbit shift from r²SCAN in VASP, lined up by the atoms' potentials in each slab's middle, and followed to the interface along any field there.", "check_against_measurements": {"summary": "The valence offsets were compared with published measurements on 103 pairs, whatever face was measured, and the conduction offsets on 40, many of them derived from measured gaps. They were 0.91 and 0.93 eV off (root mean square). Half of the valence offsets were within 0.38 eV, but 19 missed by over 1 eV, and the worst by 3.9 eV. Sorted afterwards, those with a face that is said to be made neutral by a partly filled plane, or with a warning of a field, did no better than predicting no change, and those with a gap of over 6 eV were about 1.2 eV off. The work and the dipole are unchecked. About a fifth of the library was added after this comparison: most of its magnets, ordered alloys and semimetals, every crystal of over 24 atoms, and those with Pr, Nd or a noble gas.", "properties": {"valence offset": {"bar": "missed, with a mean error in a change of 0.92 eV, against a bar of 0.35 and 1.76 for predicting no change", "least_change_taken_as_resolved": "0.95 eV"}, "conduction offset": {"bar": "missed, with a mean error in a change of 0.70 eV, against a bar of 0.35 and 1.42 for predicting no change", "least_change_taken_as_resolved": "0.95 eV"}}}, "known_limit": "Our DFT code often warns that a k-mesh, which is shifted off Γ, lacks the crystal's symmetry. For 107 bulk crystals with that warning, the HSE06 gaps were within 0.1 eV of VASP's. Its effect on the slabs is untested.", "warnings": ["Nothing tests how far the two crystals would react in time, or whether this interface could be grown. Other faces, endings or oxygen contents can give very different values."], "caution": "Some of these results are doubtful; see the notes after them.", "substrate": {"formula": "SiC", "space_group": "F-43m", "lattice_lengths_A": [4.35, 4.35, 4.35], "face": "(110)", "cells_in_the_ending": 1, "outer_planes_before_relaxing": "SiC, SiC at 1.5 Å", "on_the_relaxed_bare_face": "each element's outermost atom lies at a depth of 0.0 Å for C and 0.2 Å for Si", "hse06_gap_eV": 2.22, "r2scan_rvv10_gap_without_spin_orbit_coupling_eV": 1.68, "spin_orbit_coupling_included": false, "bare_ionisation_energy_eV": 6.72, "bare_electron_affinity_eV": 4.49}, "film": {"formula": "ScAlO3", "space_group": "Pnma", "lattice_lengths_A": [5.224, 7.183, 4.926], "face": "(001)", "cells_in_the_ending": 1, "outer_planes_before_relaxing": "O₂, O at 0.4 Å, Sc₂Al₂ at 0.9 Å, O at 1.5 Å", "on_the_relaxed_bare_face": "each element's outermost atom lies at a depth of 0.0 Å for O, 0.9 Å for Al and 0.9 Å for Sc", "note": "The lattice lengths are the unstrained crystal's, and the bare levels the strained film's.", "hse06_gap_eV": 6.54, "r2scan_rvv10_gap_without_spin_orbit_coupling_eV": 5.15, "spin_orbit_coupling_included": false, "bare_ionisation_energy_eV": 9.36, "bare_electron_affinity_eV": 2.83}, "fit": "1 cell of ScAlO₃(001) on 3 of SiC(110), with [100] along [1-1-2], in 40.1 Å² and 152 atoms; the film is strained by +4.9% and +2.0% in the plane and −2.2% along its normal", "values": {"valence_offset_eV": -2.96, "conduction_offset_eV": 1.35, "work_of_separation_J_per_m2": 4.07, "shortest_distance_across_A": 1.65, "interface_dipole_eV": -0.32, "alignment": "straddling (type I), with the lower conduction edge in SiC and the higher valence edge in SiC"}, "standard_errors": {}, "definitions": {"valence_offset_eV": "The film's valence edge less the substrate's.", "conduction_offset_eV": "The film's conduction edge less the substrate's.", "work_of_separation_J_per_m2": "The energy to part the interface into two relaxed slabs, with the film still strained.", "shortest_distance_across_A": "The shortest distance between an atom of the substrate and one of the film.", "interface_dipole_eV": "How far joining raises the film's levels against the substrate's, from where a common vacuum level puts them."}, "search": ["the learned potential PET-MAD, with D3's dispersion, relaxed 32 placings, and has a work of separation of 4.10 J/m² for this one", "SiC ends, before relaxing and in one cell of its face, in SiC, SiC at 1.5 Å", "ScAlO₃ ends, before relaxing and in one cell of its face, in O₂, O at 0.4 Å, Sc₂Al₂ at 0.9 Å, O at 1.5 Å"], "other_endings": [], "bonding": "shortest distance across 1.65 Å (O–Si, the film's atom first); contacts within 1.17 times their covalent radii and 0.7 Å of both atoms' shortest: O–Si 7.5 per nm² at 1.65–1.73 Å, Sc–C 5.0 per nm² at 2.23–2.63 Å, Al–C 5.0 per nm² at 2.24–2.25 Å", "structure": {"cell_A": [[3.076, 4.35, 0.0], [-6.152, 4.35, 0.0], [0.0, 0.0, 50.4]], "symbols": "Si C Si C Si C Si C Si C Si C Si C Si C Si C Si C Si C Si C Si C Si C Si C Si C Si C Si C Si C Si C Si C Si C Si C Si C Si C Si C Si C Si C Si C Si C Si C Si C Si C Si C Si C Si C O O O Sc Al Al Sc O O O O O O Sc Al Al Sc O O O O O O Sc Al Al Sc O O O O O O Sc Al Al Sc O O O O O O Sc Al Al Sc O O O O O O Sc Al Al Sc O O O O O O Sc Al Al Sc O O O O O O Sc Al Al Sc O O O", "substrate_atoms": 72, "positions_from_the_learned_potential_A": [[-1.54, 6.3, 7.14], [-3.08, 5.48, 6.9], [-3.08, 4.35, 8.37], [-4.62, 3.29, 8.41], [-1.54, 6.52, 9.98], [-3.08, 5.43, 9.96], [-3.08, 4.35, 11.5], [-4.62, 3.27, 11.5], [-1.54, 6.53, 13.03], [-3.08, 5.44, 13.03], [-3.08, 4.35, 14.57], [-1.54, 7.61, 14.57], [-1.54, 6.53, 16.11], [-3.08, 5.44, 16.11], [-3.08, 4.35, 17.65], [-1.54, 7.61, 17.65], [-1.54, 6.53, 19.2], [-3.08, 5.44, 19.18], [-3.08, 4.34, 20.71], [-1.54, 7.61, 20.74], [-1.55, 6.52, 22.31], [-3.07, 5.42, 22.24], [-3.09, 4.24, 23.68], [-1.57, 7.6, 23.86], [-4.62, 6.3, 7.14], [-0.0, 1.13, 6.9], [-0.0, 0.0, 8.37], [1.54, 3.29, 8.41], [-4.62, 6.52, 9.98], [-0.0, 1.08, 9.96], [-0.0, 0.0, 11.5], [1.54, 3.27, 11.5], [-4.61, 6.53, 13.03], [0.0, 1.09, 13.03], [-6.15, 4.35, 14.57], [1.54, 3.26, 14.57], [1.54, 2.18, 16.11], [0.0, 1.09, 16.11], [-6.15, 4.35, 17.65], [1.54, 3.26, 17.65], [-4.61, 6.53, 19.19], [0.0, 1.09, 19.18], [-0.0, 0.01, 20.72], [1.54, 3.26, 20.72], [-4.6, 6.53, 22.29], [0.01, 1.12, 22.25], [-3.08, 8.68, 23.72], [1.56, 3.3, 23.77], [-1.54, 1.95, 7.14], [-0.0, 5.48, 6.9], [-0.0, 4.35, 8.37], [-1.54, 3.29, 8.41], [-1.54, 2.17, 9.98], [-0.0, 5.43, 9.96], [-0.0, 4.35, 11.5], [-1.54, 3.27, 11.5], [-1.54, 2.18, 13.03], [0.0, 5.44, 13.03], [0.0, 4.35, 14.57], [-1.54, 3.26, 14.57], [-1.54, 2.18, 16.11], [0.0, 5.44, 16.11], [0.0, 4.35, 17.65], [-1.54, 3.26, 17.65], [-1.54, 2.17, 19.19], [-0.0, 5.44, 19.17], [0.0, 4.35, 20.69], [-1.54, 3.26, 20.73], [-1.54, 2.18, 22.3], [-0.01, 5.45, 22.19], [0.02, 4.26, 23.63], [-1.53, 3.24, 23.89], [-1.85, 7.6, 43.5], [0.83, 5.7, 43.49], [1.7, 3.25, 43.12], [-3.02, 3.1, 42.89], [0.14, 4.24, 42.63], [-3.0, 6.45, 42.63], [-0.21, 0.55, 42.67], [-1.71, 4.95, 42.46], [-4.34, 5.32, 41.83], [-0.48, 2.6, 41.82], [-2.8, 7.45, 41.11], [1.01, 4.76, 41.11], [-3.21, 2.84, 40.91], [1.36, 2.76, 40.49], [-1.48, 2.0, 40.31], [-4.57, 4.19, 40.31], [-1.28, 5.57, 40.14], [0.2, 1.13, 39.71], [-3.23, 5.18, 39.38], [-0.99, 3.6, 39.38], [-1.68, 7.37, 38.81], [0.56, 5.79, 38.81], [1.72, 3.28, 38.49], [-2.81, 3.39, 38.04], [0.04, 4.17, 37.9], [-3.03, 6.35, 37.9], [-0.18, 0.59, 37.75], [-1.64, 5.06, 37.3], [-4.37, 5.31, 36.97], [-0.48, 2.58, 36.96], [-2.84, 7.49, 36.42], [1.06, 4.76, 36.42], [-3.18, 2.89, 36.09], [1.36, 2.77, 35.63], [-1.5, 2.0, 35.49], [-4.57, 4.17, 35.49], [-1.27, 5.57, 35.34], [0.19, 1.1, 34.89], [-3.23, 5.2, 34.56], [-0.97, 3.59, 34.55], [-1.69, 7.38, 34.01], [0.57, 5.76, 34.02], [1.72, 3.28, 33.68], [-2.81, 3.39, 33.23], [0.04, 4.17, 33.08], [-3.03, 6.35, 33.08], [-0.18, 0.59, 32.94], [-1.64, 5.06, 32.49], [-4.37, 5.31, 32.15], [-0.48, 2.58, 32.15], [-2.84, 7.49, 31.6], [1.06, 4.76, 31.61], [-3.18, 2.89, 31.27], [1.36, 2.77, 30.82], [-1.5, 2.0, 30.67], [-4.57, 4.17, 30.67], [-1.27, 5.57, 30.53], [0.19, 1.1, 30.08], [-3.24, 5.19, 29.74], [-0.95, 3.57, 29.67], [-1.7, 7.38, 29.19], [0.6, 5.78, 29.18], [1.75, 3.26, 28.86], [-2.8, 3.41, 28.46], [0.06, 4.19, 28.2], [-3.06, 6.37, 28.32], [-0.21, 0.66, 28.13], [-1.65, 5.07, 27.69], [-4.42, 5.34, 27.33], [-0.47, 2.67, 27.06], [-2.77, 7.41, 26.72], [1.24, 4.73, 26.88], [-3.2, 2.93, 26.49], [1.39, 2.73, 25.94], [-1.66, 1.97, 25.73], [-4.53, 4.17, 25.92], [-1.54, 5.84, 25.81], [0.13, 0.93, 25.14], [-3.32, 5.24, 25.04], [0.11, 5.33, 24.87]], "relaxed_positions_A": [[-1.54, 6.3, 7.14], [-3.08, 5.48, 6.9], [-3.08, 4.35, 8.37], [-4.62, 3.29, 8.41], [-1.54, 6.52, 9.98], [-3.08, 5.43, 9.96], [-3.08, 4.35, 11.5], [-4.62, 3.27, 11.5], [-1.54, 6.53, 13.03], [-3.08, 5.44, 13.03], [-3.08, 4.35, 14.57], [-1.54, 7.61, 14.57], [-1.54, 6.53, 16.11], [-3.08, 5.44, 16.11], [-3.08, 4.35, 17.65], [-1.54, 7.61, 17.65], [-1.54, 6.53, 19.2], [-3.08, 5.44, 19.18], [-3.08, 4.35, 20.72], [-1.54, 7.61, 20.76], [-1.55, 6.51, 22.32], [-3.07, 5.42, 22.25], [-3.09, 4.25, 23.69], [-1.57, 7.6, 23.89], [-4.62, 6.3, 7.14], [-0.0, 1.13, 6.9], [-0.0, 0.0, 8.37], [1.54, 3.29, 8.41], [-4.62, 6.52, 9.98], [-0.0, 1.08, 9.96], [-0.0, 0.0, 11.5], [1.54, 3.27, 11.5], [-4.61, 6.53, 13.03], [0.0, 1.09, 13.03], [-6.15, 4.35, 14.57], [1.54, 3.26, 14.57], [1.54, 2.18, 16.11], [0.0, 1.09, 16.11], [-6.15, 4.35, 17.65], [1.54, 3.26, 17.65], [-4.61, 6.53, 19.19], [0.0, 1.09, 19.19], [-0.0, 0.01, 20.73], [1.54, 3.26, 20.73], [-4.6, 6.53, 22.29], [0.01, 1.11, 22.27], [-3.08, 8.68, 23.74], [1.56, 3.3, 23.78], [-1.54, 1.95, 7.14], [-0.0, 5.48, 6.9], [-0.0, 4.35, 8.37], [-1.54, 3.29, 8.41], [-1.54, 2.17, 9.98], [-0.0, 5.43, 9.96], [-0.0, 4.35, 11.5], [-1.54, 3.27, 11.5], [-1.54, 2.18, 13.03], [0.0, 5.44, 13.03], [0.0, 4.35, 14.57], [-1.54, 3.26, 14.57], [-1.54, 2.18, 16.11], [0.0, 5.44, 16.11], [0.0, 4.35, 17.65], [-1.54, 3.26, 17.65], [-1.54, 2.18, 19.19], [-0.0, 5.44, 19.17], [0.0, 4.35, 20.7], [-1.54, 3.26, 20.74], [-1.54, 2.18, 22.31], [-0.01, 5.45, 22.21], [0.02, 4.27, 23.64], [-1.52, 3.26, 23.91], [-1.85, 7.57, 43.51], [0.83, 5.68, 43.5], [1.7, 3.23, 43.13], [-3.02, 3.08, 42.9], [0.14, 4.21, 42.64], [-3.0, 6.43, 42.64], [-0.21, 0.52, 42.68], [-1.71, 4.93, 42.47], [-4.34, 5.3, 41.84], [-0.48, 2.58, 41.83], [-2.79, 7.43, 41.12], [1.01, 4.74, 41.12], [-3.2, 2.81, 40.92], [1.36, 2.74, 40.5], [-1.48, 1.98, 40.32], [-4.57, 4.16, 40.32], [-1.27, 5.55, 40.15], [0.2, 1.1, 39.72], [-3.23, 5.16, 39.39], [-0.99, 3.58, 39.39], [-1.68, 7.35, 38.82], [0.56, 5.76, 38.82], [1.73, 3.26, 38.51], [-2.81, 3.37, 38.05], [0.04, 4.15, 37.91], [-3.03, 6.32, 37.91], [-0.18, 0.57, 37.76], [-1.64, 5.04, 37.31], [-4.37, 5.29, 36.98], [-0.48, 2.56, 36.97], [-2.83, 7.47, 36.43], [1.06, 4.73, 36.44], [-3.17, 2.86, 36.1], [1.36, 2.75, 35.65], [-1.49, 1.97, 35.5], [-4.57, 4.15, 35.5], [-1.27, 5.55, 35.36], [0.19, 1.08, 34.9], [-3.23, 5.18, 34.57], [-0.97, 3.57, 34.56], [-1.69, 7.35, 34.02], [0.57, 5.74, 34.03], [1.73, 3.26, 33.69], [-2.81, 3.37, 33.24], [0.04, 4.15, 33.09], [-3.03, 6.32, 33.09], [-0.18, 0.57, 32.95], [-1.64, 5.04, 32.5], [-4.37, 5.29, 32.16], [-0.48, 2.56, 32.16], [-2.83, 7.47, 31.61], [1.06, 4.73, 31.62], [-3.17, 2.86, 31.28], [1.36, 2.75, 30.83], [-1.49, 1.97, 30.68], [-4.57, 4.15, 30.68], [-1.27, 5.55, 30.54], [0.19, 1.08, 30.09], [-3.24, 5.18, 29.77], [-0.94, 3.55, 29.71], [-1.69, 7.35, 29.22], [0.59, 5.76, 29.2], [1.75, 3.24, 28.89], [-2.8, 3.39, 28.46], [0.06, 4.16, 28.21], [-3.06, 6.35, 28.33], [-0.22, 0.64, 28.13], [-1.65, 5.05, 27.71], [-4.41, 5.31, 27.37], [-0.47, 2.64, 27.11], [-2.77, 7.39, 26.76], [1.23, 4.71, 26.91], [-3.2, 2.91, 26.53], [1.4, 2.71, 25.93], [-1.65, 1.97, 25.73], [-4.53, 4.16, 25.95], [-1.54, 5.82, 25.82], [0.12, 0.93, 25.18], [-3.33, 5.24, 25.07], [0.11, 5.33, 24.9]], "largest_force_eV_per_A": 0.062}, "notes_on_the_results": {"warnings": ["Alone, the slab of SiC has states deep in its gap, as a face that isn't fully reconstructed does. Its bare levels, the dipole and the work may therefore be far from a real surface's, and so may the line-up where the crystals hardly bond.", "In the slab of ScAlO₃, the elements' potentials have shifted from the bulk's by amounts that differ by 0.27 eV, and their mean places its edges.", "The joined cell has rearranged, moving an atom of O in ScAlO₃ by 2.1 Å, and another search could end elsewhere.", "Alone, the slab of ScAlO₃ has rearranged, moving an atom of O by 2.0 Å. Its bare levels are that slab's, and the work is measured against it."]}, "run_times": ["structure search with the learned potential PET-MAD and D3 (152 atoms): 332 s on 16 vCPUs (AMD EPYC).", "r²SCAN+rVV10 potentials and edges of a bulk crystal in our DFT code, 2 runs (2 to 20 atoms): 5 to 6 s each on 16 vCPUs (AMD EPYC, Intel Xeon).", "HSE06 band edges of a bulk crystal in our DFT code, 2 runs (2 to 20 atoms): 8 to 11 s each on 16 vCPUs (AMD EPYC, Intel Xeon).", "r²SCAN+rVV10 relaxation of a slab in our DFT code, 3 runs (72 to 152 atoms): 46 to 453 s each on 16 vCPUs (Intel Xeon).", "r²SCAN+rVV10 single point of a slab in our DFT code, 3 runs (72 to 152 atoms): 28 to 127 s each on 16 vCPUs (AMD EPYC, Intel Xeon)."]}